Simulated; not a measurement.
{"formula": "Ba7Al(BO3)6", "space_group": "R-3", "property": "plasma frequency and Fermi velocity", "method": {"name": "r²SCAN", "program": "The DFT code and BoltzTraP2 26.3.1", "known_error": "In our tests on 28 metals, its plasma frequencies missed the measured ones by 13% in the median and were mostly too high, most of all in the magnets Fe and FeSn, at 1.7 and 2.6 times the measured."}, "notes": ["BoltzTraP2 interpolated the bands from 239 irreducible k-points. The sums over the Fermi surface are at 300 K, without spin–orbit coupling. The plasma frequency is Drude's, unscreened. All electrons are taken to have one mean free path λ, which isn't calculated. Correlations that make electrons heavier are left out.", "These are the figures of the magnetic order that is given, and can change much with that order.", "The remaining notes are on the crystal's structure and ground state.", "Without a U, r²SCAN can turn an insulating oxide or halide with moments into a metal.", "r²SCAN can give a metal moments that are too large, or that the real one lacks, and can choose the wrong order."], "caution": "The crystal's structure or ground state is in some doubt; see the notes after the results.", "structure": {"cell": {"a": 13.037, "c": 9.512}, "sites": [["Ba", "3a", 0, 0, 0], ["Ba", "18f", 0.0424, 0.4725, 0.2984], ["Al", "3b", 0, 0, 0.5], ["B", "18f", 0.0587, 0.1884, 0.2575], ["O", "18f", 0.0087, 0.2535, 0.2116], ["O", "18f", 0.0351, 0.1396, 0.3917], ["O", "18f", 0.0382, 0.8637, 0.1727]], "relaxed_in": "r²SCAN", "starting_structure": "a guess, made by putting other elements into another crystal's structure, and relaxing or resizing it with learned potentials"}, "values": {"plasma_frequency_eV": 0.42, "rms_fermi_velocity_1e5_m_per_s": 0.53, "resistivity_times_mean_free_path_1e-16_ohm_m2": 164, "lowest_plasma_frequency_eV": 0.41, "highest_plasma_frequency_eV": 0.44, "resistivity_times_mean_free_path_along_best_axis_1e-16_ohm_m2": 150, "resistivity_times_mean_free_path_along_worst_axis_1e-16_ohm_m2": 172, "spin_polarisation_of_current_percent": -100}, "ground_state": {"method": "r²SCAN", "program": "dft", "energy_above_hull_meV_per_atom": 11, "magnetic_order": "ferromagnetic", "kind_of_order_is_decided_in_this_method": false}, "notes_on_the_results": {"notes": ["The plasma frequency is 0.41 eV in the ab plane and 0.44 along c, with a root mean square of 0.42.", "The resistivity times λ is 172 × 10⁻¹⁶ Ω m² in the ab plane and 150 along c, with a harmonic mean of 164.", "The mean plasma frequency is 0.01 eV for the majority spin and 0.42 eV for the minority spin, which add in squares. In these sums the two spins have 0.00 and 0.35 states per eV and atom. With one relaxation time, the current's spin polarisation is 100%, in favour of the minority spin.", "The remaining notes are on the crystal's structure and ground state.", "The magnetic order is undecided, since no order with opposed spins was tried.", "The ground state's Fermi level lies less than 0.1 eV below a gap of about 5.1 eV, with 1 hole between them for every 32 atoms. A functional without exact exchange, or a high symmetry, can spread out a carrier that the real crystal traps."]}, "run_times": {"this_property": ["r²SCAN single point with band energies, 5 runs (32 atoms, 6×6×6 k-mesh, spin-polarised): from 42 s (bands at 34 k-points) to 1.9 min (bands at 320 k-points) on 16 vCPUs (AMD EPYC), summing to 6.8 min.", "BoltzTraP2, band interpolation and Boltzmann transport, 3 runs (32 atoms, 12 bands): from 3 s (77 irreducible k-points) to 4 s (239 irreducible k-points) on 4 vCPUs (AMD EPYC), summing to 11 s.", "Together these used 1.8 vCPU-hours."]}}